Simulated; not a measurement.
{"title": "The binding of C–N pairs in NiSi", "host": {"structure": "MnP type", "space_group": "Pnma (62)", "sites_in_the_supercell": 96, "its_shortest_side_Å": 11.1}, "method": "Plane-wave PAW DFT in VASP 6.6.1, at 0 K and with no zero-point energy, in one periodic supercell of the ideal crystal. The learned potential PET-MAD proposed starts, and r²SCAN relaxed them. PBEsol and RPBE are single points on those structures, scaled to each one's own volume, and might themselves prefer others. All three share r²SCAN's corrections for a denser k-mesh and for elastic images. Relaxations were at a fixed lattice, at 420 eV on a 3×3×3 Γ-centred mesh. The pairs' began shaken, and any symmetry that they nearly ended with was then made exact. The guests' values are from final single points at 500 eV, on a 4×4×4 shifted mesh, with Gaussian smearing of 0.2 eV extrapolated to none. The denser mesh is 6×6×6 shifted, with r²SCAN's density held, so VASP warns of its stress and forces, which aren't used. The ratios of the host's axes are r²SCAN's in our DFT code, another code. The potential relaxed 25 placings of the pair, and r²SCAN 4 of those: the nearest few, and the potential's lowest. So a lower form, or a bound one further apart, can have been missed. Sites are compared without the correction for images, in the limit where the host is rich in Si, and another composition can favour another site. No run with a guest had spin.", "definitions": "A binding energy is the total energy of the two lone guests' cells, less that of the pair's cell and the perfect one, so it's positive where they attract. It's corrected for each cell's elastic energy with its periodic images, by point dipoles in an anisotropic continuum, from r²SCAN's stresses and stiffness in all three methods. Each guest is on the site that r²SCAN found lowest for it alone, of those listed as tried, and may shift in a pair. Only the lowest place of each sort is given, and another, such as a second kind of void, can lie within 0.03 eV. The host lacks only the atoms that the guests replace. No further vacancy, antisite or third guest takes part, and nothing precipitates, though any of those may lie far lower. Spins are collinear, with no spin–orbit coupling. A relaxation volume is that by which the free crystal would swell, and a moment is that in the atom's own sphere. A guest's neighbours are the host's atoms up to 0.35 Å beyond its nearest. A lone guest's offset of under 0.1 Å from its site may only be left from a shaken start.", "lab_check": "Pairs in compounds haven't been checked against measurements.", "known_errors": "The cell's size is probably the largest error. Going from 108 to 256 atoms moved r²SCAN's binding energy of the closest pair by 0.004 eV (2%) for Al–Al in Cu and 0.005 (10%) for Cu–Cu in Al, but by 0.08 (48%) for Ti–O in Al, whose greatest fell by 0.06 (60%). So one of under about 0.1 eV may be the cell's, even where the methods agree. Relaxing at the coarser settings can leave 0.02 eV, which is 20% of a weak binding of 0.1 eV. In five cases, denser meshes moved r²SCAN's by up to 0.024 eV (at most 14% of a case's largest), and the other two methods', with the shared correction, by up to 0.04 (at most 42%). In two, a higher cutoff with harder datasets moved them by up to 0.008 eV (5%). Those tests moved a lone guest's relaxation volume by up to 1.3 Å³ (20%). A harder search with the same potential, from another seed, found no lower pair in 6 of 6 cases. All these tests were in Al or Cu, but for one of the self-consistent mesh in Mo. Halving the smearing moves a binding energy by 0.005 eV on average (5% of a weak one), and by up to 0.025. No second code has repeated these values.", "host's_volume_per_atom_Å³": {"r²SCAN": 11.9, "PBEsol": 11.84, "RPBE": 12.47}, "lone_guests_in_r²SCAN": {"C": {"site": "off-centre in a vacancy of Ni", "other_sites_tried_eV_above_it": {"in place of Si": 0.79, "between the sites": 0.66}, "neighbours_Å": "3 Si at 1.89, 1 Ni at 2.00, 1 Si at 2.09", "off_its_site_Å": 0.91, "Bader_charge": -2.54, "relaxation_volume_Å³": 1.5, "principal_elastic_dipoles_eV": [-6.4, -0.8, 10.6]}, "N": {"site": "off-centre in a vacancy of Ni", "other_sites_tried_eV_above_it": {"off-centre in a vacancy of Si": 1.86, "between the sites": 0.76}, "neighbours_Å": "1 Si at 1.80, 2 Si at 1.82, 1 Ni at 1.93", "off_its_site_Å": 1.03, "Bader_charge": -2.19, "relaxation_volume_Å³": 3.0, "principal_elastic_dipoles_eV": [-0.8, -0.2, 9.9]}}, "pairs": [{"distance_Å": 2.58, "binding_energy_eV": {"r²SCAN": 1.168, "PBEsol": 1.066, "RPBE": 1.094}, "of_which_the_corrections_eV": {"for_images": 0.007, "to_the_densest_mesh": -0.005}, "r²SCAN": {"their_sites'_distance_Å": 2.65, "shared_neighbours": 0, "change_in_relaxation_volume_Å³": -0.4, "host's_largest_move_Å": 0.57, "C": {"neighbours_Å": "1 Si at 1.83, 2 Si at 1.84, 1 Ni at 1.91", "off_its_site_Å": 1.09, "Bader_charge": -2.31}, "N": {"neighbours_Å": "2 Si at 1.77, 1 Si at 1.78", "off_its_site_Å": 1.1, "Bader_charge": -2.24}}}, {"distance_Å": 2.8, "binding_energy_eV": {"r²SCAN": 1.277, "PBEsol": 1.165, "RPBE": 1.149}, "of_which_the_corrections_eV": {"for_images": 0.022, "to_the_densest_mesh": -0.009}, "r²SCAN": {"their_sites'_distance_Å": 2.65, "shared_neighbours": 0, "change_in_relaxation_volume_Å³": -1.8, "host's_largest_move_Å": 0.75, "C": {"neighbours_Å": "2 Si at 1.85, 1 Si at 1.89, 1 Si at 2.02", "off_its_site_Å": 0.97, "Bader_charge": -2.64}, "N": {"neighbours_Å": "1 Si at 1.79, 2 Si at 1.80, 1 Ni at 1.93", "off_its_site_Å": 1.05, "Bader_charge": -2.19}}}, {"distance_Å": 3.17, "binding_energy_eV": {"r²SCAN": -0.176, "PBEsol": -0.21, "RPBE": -0.171}, "of_which_the_corrections_eV": {"for_images": 0.058, "to_the_densest_mesh": -0.004}, "r²SCAN": {"their_sites'_distance_Å": 3.34, "shared_neighbours": 1, "change_in_relaxation_volume_Å³": 1.5, "host's_largest_move_Å": 0.61, "C": {"neighbours_Å": "2 Si at 1.89, 1 Si at 1.93, 1 Ni at 2.00, 1 Si at 2.09", "off_its_site_Å": 0.92, "Bader_charge": -2.52}, "N": {"neighbours_Å": "2 Si at 1.80, 1 Si at 1.84, 1 Ni at 1.95", "off_its_site_Å": 1.04, "Bader_charge": -2.18}}}, {"distance_Å": 5.17, "binding_energy_eV": {"r²SCAN": 0.159, "PBEsol": 0.145, "RPBE": 0.144}, "of_which_the_corrections_eV": {"for_images": -0.021, "to_the_densest_mesh": -0.003}, "r²SCAN": {"their_sites'_distance_Å": 4.08, "shared_neighbours": 0, "change_in_relaxation_volume_Å³": 0.2, "host's_largest_move_Å": 0.67, "C": {"neighbours_Å": "2 Si at 1.89, 1 Si at 1.90, 1 Ni at 2.00, 1 Si at 2.08", "off_its_site_Å": 0.91, "Bader_charge": -2.53}, "N": {"neighbours_Å": "1 Si at 1.80, 2 Si at 1.82, 1 Ni at 1.94", "off_its_site_Å": 1.03, "Bader_charge": -2.18}}}], "greatest_binding_energy_of_these_eV": {"r²SCAN": 1.277, "PBEsol": 1.165, "RPBE": 1.149}, "the_methods'_agreement": {"the_closest_form": "attracts in r²SCAN, PBEsol and RPBE", "each_method's_lowest_form": "attracts in r²SCAN, PBEsol and RPBE", "methods_that_prefer_another_form_than_r²SCAN's_by_over_0.02_eV": "none"}, "pairing_constant": {"about": "The number of pairs over the product of the lone guests' numbers, all three counted per host atom, in a dilute solution at equilibrium. It's summed over the listed forms that bind, each by its number of orientations, and has no vibrational or magnetic entropy, so it's good only to an order of magnitude at best. It's less sure where a lone guest rattles on its site, as F does in Cu, whose 24 orientations could as well count as one. The guests may not move fast enough to reach it.", "log10_at_100_°C": {"r²SCAN": 17.6, "PBEsol": 16.1, "RPBE": 15.9}, "log10_at_400_°C": {"r²SCAN": 9.9, "PBEsol": 9.1, "RPBE": 9.0}}, "atoms_near_r²SCAN's_lowest_pair_Å": "C 0.00 0.00 0.00; N -2.80 0.00 -0.21; Si -3.02 0.00 1.57; Si -2.76 1.56 -1.11; Si -2.76 -1.56 -1.11; Si -0.34 1.67 0.71; Si -0.34 -1.67 0.71; Si -0.20 0.00 -1.88; Ni -4.67 0.00 -0.69; Si 1.53 0.00 1.32; Si 2.39 1.70 -1.19; Si 2.39 -1.70 -1.19; Si -5.37 1.65 0.66; Si -5.37 -1.65 0.66; Ni -1.89 1.84 2.32; Ni -1.89 -1.84 2.32; Ni 0.65 1.65 2.82; Ni 0.65 -1.65 2.82; Ni 3.37 0.00 0.04; Ni 0.77 1.83 -2.76; Ni 0.77 -1.83 -2.76", "doubts": ["Each guest replaces an atom of its own. The two weren't tried in place of a single atom, which may be lower.", "Some of these results are doubtful; see the notes after them."], "notes_on_the_results": {"doubts": ["Alone, C and N are each in effect an interstitial bound to a vacancy, so part of a binding may be to the vacancy.", "r²SCAN's binding energy is still +0.16 eV in the farthest form, so further shells, and the guests' periodic images, may matter too."]}, "run_times": ["a reference's energy against its size, by r²SCAN in VASP, 3 runs (4 to 8 atoms): 200 to 847 s each on 32 vCPUs (AMD EPYC).", "a reference's energy against its size, by PBEsol in VASP (8 atoms): 581 s on 32 vCPUs (AMD EPYC).", "a reference's energy against its size, by RPBE in VASP (8 atoms): 678 s on 32 vCPUs (AMD EPYC).", "a relaxation by r²SCAN at the quick settings, in VASP, 26 runs (96 to 97 atoms): 1,809 to 19,510 s each on 32 vCPUs (AMD EPYC, Intel Xeon).", "the strained host, for its stiffness, by r²SCAN in VASP, 6 runs (8 atoms): 1,081 to 1,292 s each on 32 vCPUs (AMD EPYC).", "tests of the perfect cell for a distortion and a moment, by r²SCAN in VASP (96 atoms): 10,578 s on 32 vCPUs (AMD EPYC).", "a single point by r²SCAN at the final settings, and on a denser mesh with its density held, in VASP, 11 runs (96 to 97 atoms): 3,361 to 16,811 s each on 32 vCPUs (AMD EPYC, Intel Xeon).", "a search with the learned potential PET-MAD, 13 runs: 27 to 156 s each on 8 vCPUs (AMD EPYC, Intel Xeon).", "a single point by PBEsol at the final settings, in VASP, 7 runs (96 atoms): 637 to 2,867 s each on 32 vCPUs (AMD EPYC, Intel Xeon).", "a single point by RPBE at the final settings, in VASP, 7 runs (96 atoms): 925 to 2,760 s each on 32 vCPUs (AMD EPYC, Intel Xeon)."]}